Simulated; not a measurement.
{"property": "wetting of a surface by a metal: the energies of its first pseudomorphic layers", "metal": "Rh", "substrate": "Ag(110)", "series": ["Whole layers on Ag(110), by the metal", "Whole layers of Rh, by the substrate"], "slab": "The slab was cut from the bulk crystal, and its lowest 3 atoms are held. Its cell has 11 atoms.", "method": "Plane-wave PAW DFT, with a dipole correction, a 17×12 k-mesh shifted off Γ and 0.15 eV of Gaussian smearing, from which the energies are extrapolated to none. r²SCAN+rVV10 (cutoff 450 eV) chose the structures. PBEsol (420 eV), rev-vdW-DF2 (420 eV) and RPBE (420 eV) relaxed those again wherever they give a value, with no wider search. Each of these has its own lattice constant. In the DFT code each final energy had a search for lower electronic states with collinear spins, which doesn't try every magnetic order. There is no spin–orbit, zero-point or thermal term, and no vibrations were calculated. The free atom is in each method's lowest state, which needn't be the real atom's.", "search": "Each layer has one atom in the face's smallest cell. It was relaxed from each deep hollow of the best stack so far. The stacks of two and three were also built whole on the clean slab, with each layer in either of its two deepest places, and relaxed. Each method then relaxed the best again from a shifted start with no symmetry, while the other places may be saddles. The buried layer began as the first, with its atom and the substrate's top one swapped. The face's smallest cell allows nothing with a longer period, such as a slightly denser or looser layer, a dislocation, a ripple, or an alloy or antiferromagnetic order within a layer, any of which could lie lower. The clean face is unreconstructed too, which favours wetting where the real one reconstructs.", "definitions": "A layer's energy is the best stack's with it less the best without it, for each atom, over the unstrained bulk metal. If the first is negative, a whole layer is lower than large islands on this bare surface, so the metal wets it in equilibrium. If it's positive, this pseudomorphic layer alone doesn't wet.", "known_errors": "This method missed our own mark against measurements. In r²SCAN+rVV10 the first layer's sign gave the observed growth in 29 of 35 pairs, and wrongly said 'wets' in 1 and 'does not wet' in 5, while guessing that metals alone are wetted gets 29. Most of the latter misses are cobalt's. Real growth needn't be in equilibrium, and no nitride or carbide was among those pairs. On twelve of their own faces, metals' layers, which should be zero, were within 0.04 eV of it (about 1% of their cohesive energies). The smallest cell can hold a layer that isn't stable. ", "layers'_energies_over_the_bulk_metal_eV": {"layer 1": {"r²SCAN+rVV10": 1.51, "PBEsol": 1.61, "rev-vdW-DF2": 1.55, "RPBE": 1.48}, "layer 2": {"r²SCAN+rVV10": 0.07, "PBEsol": 0.04, "rev-vdW-DF2": 0.09, "RPBE": 0.19}, "layer 3": {"r²SCAN+rVV10": 0.33, "PBEsol": 0.41, "rev-vdW-DF2": 0.41, "RPBE": 0.4}}, "agreement_on_the_sign": {"layer 1": "all 4 methods agree", "layer 2": "too close to tell, as a value is within 0.04 eV of zero", "layer 3": "all 4 methods agree"}, "first_layer's_change_of_the_surface_energy_J_per_m2": {"r²SCAN+rVV10": 2.05, "PBEsol": 2.22, "rev-vdW-DF2": 2.08, "RPBE": 1.89}, "first_layer's_binding_against_free_atoms_eV": {"r²SCAN+rVV10": 4.28, "PBEsol": 5.06, "rev-vdW-DF2": 4.56, "RPBE": 3.51}, "first_layer_buried_under_the_substrate's_top_layer_over_lying_on_it_eV": {"r²SCAN+rVV10": -0.55, "PBEsol": -0.59, "rev-vdW-DF2": -0.56, "RPBE": -0.49}, "free_atom's_unpaired_electrons": {"r²SCAN+rVV10": 3.0, "PBEsol": 3.0, "rev-vdW-DF2": 3.0, "RPBE": 3.0}, "bulk_metal_cohesive_energy_eV": {"r²SCAN+rVV10": 5.79, "PBEsol": 6.68, "rev-vdW-DF2": 6.11, "RPBE": 4.99}, "in_r²SCAN+rVV10": {"surface_cell_ang": [[2.883, 0.0], [0.0, 4.077]], "bulk_metal": "fcc, with a = 3.788 Å", "principal_strains_of_the_layers_percent": {"against its own fcc (110)": [7.6, 7.6]}, "clean_slab": {"work_function_eV": 4.12}, "with 1 layer": {"neighbours_beneath_from_the_first_layer_up": ["1 Ag at 2.69 Å and 4 Ag at 2.74 Å, and straight above Ag at a depth of 2.69 Å"], "bader_charges_from_the_first_layer_up_e": [-0.08], "Hirshfeld_moments_from_the_first_layer_up_muB": [1.12], "top_layer's_d_band_centre_within_-10_to_8_eV_of_the_Fermi_level_eV": -1.27, "work_function_eV": 4.6, "atoms_ang": ["Ag 0.000 0.000 2.000", "Ag 1.441 2.038 3.441", "Ag 0.000 0.000 4.883", "Ag 1.441 2.038 6.326", "Ag 0.000 0.000 7.763", "Ag 1.441 2.038 9.212", "Ag 0.000 0.000 10.646", "Ag 1.441 2.038 12.095", "Ag 0.000 0.000 13.533", "Ag 1.441 2.038 14.942", "Ag 0.000 0.000 16.516", "Rh 1.441 2.038 17.635"]}, "with 2 layers": {"neighbours_beneath_from_the_first_layer_up": ["1 Ag at 2.97 Å and 4 Ag at 2.99 Å, and straight above Ag at a depth of 2.97 Å", "1 Ag at 2.60 Å and 4 Rh at 2.68 Å, and straight above Ag at a depth of 2.60 Å"], "top_layer's_other_places_over_this_one_eV": {"2 Rh at 2.38 Å": 0.35}, "bader_charges_from_the_first_layer_up_e": [-0.07, -0.03], "Hirshfeld_moments_from_the_first_layer_up_muB": [0.9, 1.16], "top_layer's_d_band_centre_within_-10_to_8_eV_of_the_Fermi_level_eV": -1.52, "work_function_eV": 4.89, "atoms_ang": ["Ag 0.000 0.000 2.000", "Ag 1.441 2.038 3.441", "Ag 0.000 0.000 4.883", "Ag 1.441 2.038 6.325", "Ag -0.001 0.000 7.772", "Ag 1.440 2.038 9.212", "Ag -0.002 0.000 10.659", "Ag 1.439 2.038 12.104", "Ag -0.002 0.000 13.533", "Ag 1.438 2.038 15.012", "Ag -0.004 0.000 16.345", "Rh 1.438 2.038 17.982", "Rh 2.879 4.077 18.949"]}, "with 3 layers": {"neighbours_beneath_from_the_first_layer_up": ["1 Ag at 2.82 Å and 4 Ag at 2.85 Å, and straight above Ag at a depth of 2.82 Å", "1 Ag at 2.78 Å and 4 Rh at 2.86 Å, and straight above Ag at a depth of 2.78 Å", "1 Rh at 2.44 Å and 4 Rh at 2.71 Å, and straight above Rh at a depth of 2.44 Å"], "top_layer's_other_places_over_this_one_eV": {"2 Rh at 2.42 Å and 2 Rh at 2.73 Å": 0.26}, "bader_charges_from_the_first_layer_up_e": [-0.03, -0.02, 0.0], "Hirshfeld_moments_from_the_first_layer_up_muB": [1.03, 1.05, 1.42], "top_layer's_d_band_centre_within_-10_to_8_eV_of_the_Fermi_level_eV": -1.71, "work_function_eV": 4.64, "atoms_ang": ["Ag 0.000 0.000 2.000", "Ag 1.441 2.038 3.441", "Ag 0.000 0.000 4.883", "Ag 1.442 2.038 6.326", "Ag 0.001 0.000 7.771", "Ag 1.443 2.038 9.211", "Ag 0.002 0.000 10.658", "Ag 1.444 2.038 12.098", "Ag 0.002 0.000 13.541", "Ag 1.444 2.038 14.978", "Ag 0.004 0.000 16.412", "Rh 1.445 2.038 17.796", "Rh 2.886 4.077 19.190", "Rh 4.328 6.116 20.239"]}, "with the buried layer": {"top_atoms_ang": ["Ag 0.000 0.000 13.549", "Ag 1.441 2.038 14.962", "Rh 0.000 0.000 16.376", "Ag 1.441 2.038 17.689"]}}, "run_times": ["r²SCAN+rVV10 relaxation of a bulk metal in the DFT code, 2 runs (1 atoms): 8 to 9 s each on 8 vCPUs (AMD EPYC).", "r²SCAN+rVV10 relaxation of a clean slab (11 atoms): 136 s on 16 vCPUs (AMD EPYC).", "r²SCAN+rVV10 relaxation of whole layers, with the search for lower states, in the DFT code, 19 runs (12 to 14 atoms): 269 to 2,503 s each on 8 vCPUs (AMD EPYC, AMD EPYC 9755, Intel Xeon).", "r²SCAN+rVV10 relaxation of whole layers from a shifted start, with no symmetry, in the DFT code, 6 runs (12 to 14 atoms): 142 to 482 s each on 8 vCPUs (AMD EPYC, Intel Xeon).", "PBEsol relaxation of a bulk metal in the DFT code, 2 runs (1 atoms): 8 s each on 8 vCPUs (AMD EPYC).", "PBEsol relaxation of a clean slab (11 atoms): 12 s on 16 vCPUs (AMD EPYC).", "PBEsol relaxation of whole layers, with the search for lower states, in the DFT code, 4 runs (12 to 14 atoms): 82 to 130 s each on 8 vCPUs (AMD EPYC).", "PBEsol relaxation of whole layers from a shifted start, with no symmetry, in the DFT code, 4 runs (12 to 14 atoms): 65 to 144 s each on 8 vCPUs (AMD EPYC, Intel Xeon).", "rev-vdW-DF2 relaxation of a bulk metal in the DFT code, 2 runs (1 atoms): 6 to 8 s each on 8 vCPUs (AMD EPYC).", "rev-vdW-DF2 relaxation of a clean slab (11 atoms): 14 s on 16 vCPUs (AMD EPYC).", "rev-vdW-DF2 relaxation of whole layers, with the search for lower states, in the DFT code, 4 runs (12 to 14 atoms): 107 to 157 s each on 8 vCPUs (AMD EPYC).", "rev-vdW-DF2 relaxation of whole layers from a shifted start, with no symmetry, in the DFT code, 4 runs (12 to 14 atoms): 70 to 134 s each on 8 vCPUs (AMD EPYC).", "RPBE relaxation of a bulk metal in the DFT code, 2 runs (1 atoms): 8 s each on 8 vCPUs (AMD EPYC).", "RPBE relaxation of a clean slab (11 atoms): 14 s on 16 vCPUs (AMD EPYC).", "RPBE relaxation of whole layers, with the search for lower states, in the DFT code, 4 runs (12 to 14 atoms): 87 to 142 s each on 8 vCPUs (AMD EPYC).", "RPBE relaxation of whole layers from a shifted start, with no symmetry, in the DFT code, 4 runs (12 to 14 atoms): 77 to 284 s each on 8 vCPUs (AMD EPYC).", "r²SCAN+rVV10 single point of a clean slab, with the search for lower states, in the DFT code (11 atoms): 84 s on 16 vCPUs (AMD EPYC).", "r²SCAN+rVV10 states of a free atom in the DFT code (1 atoms): 35 s on 8 vCPUs (AMD EPYC).", "PBEsol single point of a clean slab, with the search for lower states, in the DFT code (11 atoms): 49 s on 16 vCPUs (AMD EPYC).", "PBEsol states of a free atom in the DFT code (1 atoms): 15 s on 8 vCPUs (AMD EPYC).", "rev-vdW-DF2 single point of a clean slab, with the search for lower states, in the DFT code (11 atoms): 51 s on 16 vCPUs (AMD EPYC).", "rev-vdW-DF2 states of a free atom in the DFT code (1 atoms): 26 s on 8 vCPUs (AMD EPYC).", "RPBE single point of a clean slab, with the search for lower states, in the DFT code (11 atoms): 44 s on 16 vCPUs (AMD EPYC).", "RPBE states of a free atom in the DFT code (1 atoms): 13 s on 8 vCPUs (AMD EPYC)."]}